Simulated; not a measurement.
{"reaction": "InCp + HCl → InCl + CpH", "what": "Protolysis in the gas: the Cl of HCl takes the place of Cp on In, and that leaves with its H.", "abbreviations": {"CpH": "cyclopentadiene, C5H6", "Cp": "cyclopentadienyl, C5H5"}, "about": "One reaction of two uncharged molecules in the gas. The first is a precursor for atomic layer or chemical vapour deposition, a fragment of one or the product of its earlier exchanges, and the other a co-reactant, etchant, by-product or radical that it may meet. Such reactions run where doses overlap, and are only analogues of those on a surface. The reaction was listed by rule, so the same pair may react faster in another way, and its molecules may never have been made. Each is taken as a monomer, though some, such as BH3 and many of Al's, dimerise. Formulas show which atoms are joined, and no multiple bonds.", "method": {"program": "PySCF 2.15.1, in Gaussian basis sets with density fitting. Elements beyond Kr have scalar-relativistic core potentials, and lighter ones no relativity.", "search": "The learned potential OrbMol-v2 searched each molecule's shapes, conformers and spins. It sought the path from random guesses with the bonds half made, and by drawing the free molecules together, and followed each saddle down on both sides. Isomers of one complex are taken to interconvert freely.", "structures": "The lowest few forms of each molecule and the lowest path's saddles were relaxed in ωB97X-D3(BJ), in def2-TZVP with def2-SVP on C and H. So were that path's intermediates, and the reactants' complex and the deepest one where the potential binds them by over 34 kJ/mol, in one whole spin. That functional also gave the harmonic vibrations (by finite differences), the dipoles, the Mayer bond orders and the Hirshfeld charges, whose free atoms are spherical, spin-restricted Hartree–Fock ones.", "energies": "Single points on those structures in def2-TZVPD, with no counterpoise correction. ωB97M-V is the main method, and each molecule has the spin that is lowest in it. Open shells are unrestricted, and so is a singlet saddle, pair's complex or molecule with a partly filled d shell, where ωB97X-D3(BJ) finds that lower. Those states were tested for stability only in that functional, from which the others start. The d⁰ molecules of Cr, Ru and Os were tested too, unless a doubt says otherwise, but are taken as open shells only where all four functionals prefer that by 8 kJ/mol or more, since exact exchange favours it. Other singlet molecules are restricted and untested. r²SCAN has no exact exchange, and usually puts barriers too low. Spin–orbit coupling is left out, but for the levels of free O, OH and halogen atoms, which are from separate first-order PBE0 runs in our DFT code.", "CCSD(T)": "On restricted Hartree–Fock orbitals with a frozen core, in def2-TZVPP, plus MP2's change on going to def2-QZVPP. It isn't extrapolated to a complete basis. Transition metals' outer s and p shells, and the d shells of Ga to Br and In to I, are correlated in these valence bases with no counterpoise correction, which overbinds their saddles and complexes (by up to 26 kJ/mol, or 39%, in a few tests in MP2).", "thermal_terms": "Ideal gases at 1 bar, of rigid rotors with unscaled harmonic vibrations, each in one conformer. The entropy of modes under about 100 cm⁻¹ is damped by Grimme's formula. All the methods share these terms.", "rates": "Transition-state theory from the free reactants over each saddle, with Eckart's tunnelling. That is in series with their meeting, as hard spheres 5 Å across, and with the products' parting, by detailed balance with such a meeting (or for a single product, with its falling apart at kT/h). They're forward rates, in the limit of high pressure, with any complex in a steady state. An error of 10 kJ/mol changes one eightfold at 300 °C. The shared entropies' error can be tenfold too, and isn't in the spread."}, "known_errors": ["Against measurements on small molecules, ωB97M-V missed three of our five marks. Its reaction enthalpies are off by 7 kJ/mol on average (8%) in 27 cases with no transition metal, which passed, and by 20 (24%) in 14 with one, which missed. Its 16 rates of abstraction are off threefold on average, which passed. Its 12 other rates are off twentyfold, and their changes between like cases by 106%, which missed. The worst are its only two of transition metals: Ti(NMe2)4 with NH3 is ten million times too slow, for no known reason, and Fe(CO)4 with H2, which changes spin, 20,000 times too fast. Its 20 activation energies are off by 7 kJ/mol (42%), which missed. In that order CCSD(T), which lacks that Ti case, is off by 6%, 16%, elevenfold, eightfold and 21%. Four more cases have no calculated rate. Nearly all the rates are of silanes and germanes, and none is of Mo, W, Ru, Rh or Ir, nor of an exchange between centres, a silylation, an addition to an oxo or a transfer of O.", "In 47 random cases with a rate, most of them small, a separate search from other random starts gave one over ten times higher in 1 (2%), by 300,000 times, and over ten times lower in 2.", "DFT refines only the potential's lowest saddle for a stage, unless that fails. "], "molecules": {"InCp": {"spin": "singlet", "reacting_bonds": ["In–C 2.59 Å, order 0.27; summed over that group's 5 donor atoms, 1.35"], "charges_e": ["In +0.23"], "dipole_D": 0.81, "symmetry_number": 5}, "HCl": {"spin": "singlet", "reacting_bonds": ["H–Cl 1.28 Å, order 0.99"], "dipole_D": 1.26, "symmetry_number": 1}, "InCl": {"spin": "singlet", "reacting_bonds": ["In–Cl 2.40 Å, order 0.94"], "charges_e": ["In +0.36"], "dipole_D": 3.42, "symmetry_number": 1}, "CpH": {"spin": "singlet", "reacting_bonds": ["H–C 1.11 Å, order 0.92"], "dipole_D": 0.49, "symmetry_number": 2}}, "reaction_enthalpy_at_298_K_kJ_mol": {"ωB97M-V": -29.0, "PW6B95-D3(BJ)": -23.5, "PBE0-D3(BJ)": -28.0, "r²SCAN-D4": -25.0, "CCSD(T)": -17.2, "range": "11.8 kJ/mol, 48% of their mean size", "signs": "agree"}, "of_which_zero_point_kJ_mol": 10.4, "reaction_entropy_at_298_K_J_mol_K": 23.4, "ωB97M-V_reaction_free_energy_at_1_bar_kJ_mol": {"100 °C": -37.7, "200 °C": -39.7, "300 °C": -41.6, "400 °C": -43.4}, "paths": [{"whole_spin": "singlet", "tries": 216, "path": "The lowest found. A lower one may exist.", "stages": [{"saddle_between": "the reactants' complex and the products' complex, by descents in DFT", "imaginary_mode_cm-1": "281i", "enthalpy_over_the_free_reactants_at_298_K_kJ_mol": {"ωB97M-V": 42.0, "PW6B95-D3(BJ)": 36.9, "PBE0-D3(BJ)": 20.6, "r²SCAN-D4": 18.4, "CCSD(T)": 47.1, "range": "28.7 kJ/mol, 87% of their mean size", "signs": "agree"}, "of_which_zero_point_kJ_mol": -2.5, "entropy_at_298_K_J_mol_K": -125.9, "parting": ["In–C 2.66 Å, order 0.26; summed over that group's 5 donor atoms, 0.79", "H–Cl 1.42 Å, order 0.66"], "forming": ["In–Cl 2.85 Å, order 0.32", "H–C 1.63 Å, order 0.24"], "charge_on_the_first_reactants_atoms_e": 0.06, "structure_Å": "In 0.00 0.00 0.00; C 2.04 -1.90 -1.44; H 3.04 -1.55 -1.69; C 1.56 -2.16 -0.15; H 2.13 -2.07 0.78; C 0.21 -2.64 -0.27; H -0.43 -2.99 0.55; C -0.12 -2.68 -1.64; H -1.06 -3.02 -2.06; C 1.01 -2.21 -2.38; H 1.14 -2.32 -3.46; Cl 0.02 0.64 -2.78; H 0.49 -0.70 -2.66"}], "lowest_complexes_found": [{"what": "the products' complex", "enthalpy_over_the_free_reactants_at_298_K_kJ_mol": {"ωB97M-V": -60.3, "PW6B95-D3(BJ)": -57.2, "PBE0-D3(BJ)": -61.7, "r²SCAN-D4": -56.6, "range": "5.1 kJ/mol, 9% of their mean size", "signs": "agree"}, "entropy_at_298_K_J_mol_K": -109.5, "parting": ["In–C 3.15 Å, order 0.06; summed over that group's 5 donor atoms, 0.23", "H–Cl 5.23 Å, order 0.00"], "forming": ["In–Cl 2.43 Å, order 0.85", "H–C 1.11 Å, order 0.92"], "charge_on_the_first_reactants_atoms_e": 0.33}]}], "rates": {"°C": [100, 200, 300, 400], "log10_rate_constant_cm3_per_molecule_and_s": {"ωB97M-V": [-18.9, -17.6, -16.7, -16.1], "PW6B95-D3(BJ)": [-18.2, -17.0, -16.2, -15.7], "PBE0-D3(BJ)": [-15.9, -15.2, -14.8, -14.4], "r²SCAN-D4": [-15.6, -15.0, -14.6, -14.2], "CCSD(T)": [-19.6, -18.2, -17.2, -16.5], "range": [4.0, 3.2, 2.6, 2.3]}, "ωB97M-V_log10_chance_per_collision": [-9.5, -8.2, -7.4, -6.8], "ωB97M-V_limited_at_300_°C_by": "a saddle", "ωB97M-V_tunnelling_factor_at_the_highest_saddle": [1.1, 1.0, 1.0, 1.0]}, "run_times": ["search over shapes, conformers and spins, with the learned potential OrbMol-v2, 4 runs (2 to 11 atoms): 10 to 26 s each on 4 vCPUs (AMD EPYC).", "ωB97X-D3(BJ) relaxations and vibrations, and single points in four functionals, in PySCF, 4 runs (2 to 11 atoms): 8 to 326 s each on 4 vCPUs (AMD EPYC).", "search for a reaction's path, with the learned potential OrbMol-v2, 2 runs (13 atoms): 341 to 941 s each on 16 vCPUs (AMD EPYC).", "ωB97X-D3(BJ) saddle search and vibrations, and single points in four functionals, in PySCF (13 atoms): 1,070 s on 8 vCPUs (AMD EPYC).", "ωB97X-D3(BJ) relaxation of a complex, its vibrations, and single points in four functionals, in PySCF (13 atoms): 640 s on 8 vCPUs (AMD EPYC).", "CCSD(T) in a triple-zeta basis, and MP2 in that and a quadruple-zeta one, in PySCF, 2 runs (11 to 13 atoms): 624 to 1,533 s each on 16 vCPUs (Intel Xeon).", "CCSD(T) in a triple-zeta basis, and MP2 in that and a quadruple-zeta one, in PySCF, 2 runs (2 atoms): 4 to 17 s each on 4 vCPUs (AMD EPYC).", "CCSD(T) in a triple-zeta basis, and MP2 in that and a quadruple-zeta one, in PySCF (11 atoms): 295 s on 8 vCPUs (AMD EPYC)."]}